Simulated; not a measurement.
{"title": "Ordered monolayers of R–SH (R = 11-hydroxyundecyl) on bare monoclinic HfO₂(-111)", "method": "Plane-wave PAW DFT in VASP 6.6.1, at 0 K with no vibrations. rev-vdW-DF2 relaxed the structures, and r²SCAN+rVV10, optB88-vdW and BEEF-vdW are single points on those. The three vdW-DFs use VASP's recommended PAW datasets at 500 eV, and r²SCAN+rVV10 harder ones at 600 eV. The single points have real-space projectors, a dipole correction and on a metal a finer mesh of k-points than the relaxations. Smearing is Gaussian, of 0.15 eV on a metal and otherwise 0.03, and energies are extrapolated to none. At each density, rigid molecules with extended chains were packed from random starts, the learned potential PET-MAD-S with D3 relaxed and varied the best of those, and DFT relaxed the lowest few. The free molecule is the lowest of up to four conformers, with its chain extended. A second search on the potential began from the lowest arrangements of the heads and their protons that it had found with ethyl tails.", "known_errors": "This kind of calculation missed our marks against measured monolayers, each of which was compared at its measured density, or else at the one with the lowest energy per molecule. For 33 layers the change of work function was off by 0.5 to 0.6 eV (69 to 87%, by the functional), mostly too negative, which is about as poor as guessing one value. Only 8 of those were measured from a clean face, and there rev-vdW-DF2 was off by 0.4 eV (56%). The tilts of 22 were off by 23° (109%), mostly too large. The thicknesses of 13 were off by 18%, and the densities of 18 by 19%, both mostly too small. The energies are unchecked. A second, harder search of 55 random layers found a packing over 0.1 eV lower for 3 of them, by up to 0.3 eV (16%). It moved their changes of work function, which depend strongly on the packing, by about 0.14 eV (12%) on average, and by up to 1.6 eV. Finer k-points moved 16 layers' energies by at most 0.02 eV (0.3% on average). The layer is a perfect crystal with at most three molecules in its cell, on a flat face. So small a cell can space the heads unevenly, which overstates a layer's crowding. A real layer has disordered chains, domains and pinholes, and may rebuild the face, as thiolates do on Cu, Ag and Au by binding adatoms. The search started from the stated form of the head, with acidic protons free to move, so another form may be lower. No barrier to forming the layer, or to its falling apart, was calculated. The energies leave out the entropy that a gas loses on binding, and any solvent, so they don't by themselves say which density forms. ", "face": {"name": "bare monoclinic HfO₂(-111)", "made": "The slab was cut from the bulk crystal, with 3 trilayers, of which the lowest is held. Its back is bare and relaxed. It keeps the lattice constants of r²SCAN+rVV10, and was relaxed again in each layer's own cell."}, "molecule": {"formula": "C₁₁H₂₄OS", "smiles": "SCCCCCCCCCCCO", "R": "11-hydroxyundecyl"}, "equation": "R–SH → RS* + H*", "notation": "* marks what is on the face, and a negative energy is downhill from the clean face and the gas. The H* is on one of the face's anions. A tilt is from the face's normal, and the thickness runs from the clean face's highest atom to each molecule's highest, both other than H, and is averaged over the cell's molecules. The change of work function is that of the vacuum level over the face, against that under the slab. It leaves out band bending.", "layers": [{"molecules_per_nm²": 4.58, "area_per_molecule_Å²": 21.8, "molecules_in_the_cell": 2, "k_points": "3×3", "energy_of_the_equation_per_molecule_eV": {"rev-vdW-DF2": -2.11, "r²SCAN+rVV10": -2.3, "optB88-vdW": -2.56, "BEEF-vdW": -1.33}, "energy_per_area_in_rev-vdW-DF2_eV_per_nm²": -9.7, "change_of_work_function_eV": {"rev-vdW-DF2": 0.51, "r²SCAN+rVV10": 0.53, "optB88-vdW": 0.52, "BEEF-vdW": 0.57}, "tilt_of_each_tail_degrees": [41, 41], "thickness_Å": 13.1, "gauche_bonds_within_the_cell's_tails": 0, "each_molecule's_bonds_to_the_face_Å": ["S–Hf 2.59", "S–Hf 2.93"], "packings_relaxed_with_the_potential": 470, "DFT's_other_packings_above_it_eV_per_molecule": [0.14, 0.16], "notes_on_the_results": {"doubts": ["Protons moved as it relaxed. In each cell the molecules have given 1 to the face, where by the equation they give 2. The values are of the relaxed structure."]}}, {"molecules_per_nm²": 2.29, "area_per_molecule_Å²": 43.7, "molecules_in_the_cell": 1, "k_points": "3×3", "energy_of_the_equation_per_molecule_eV": {"rev-vdW-DF2": -2.45, "r²SCAN+rVV10": -2.73, "optB88-vdW": -2.86, "BEEF-vdW": -1.82}, "energy_per_area_in_rev-vdW-DF2_eV_per_nm²": -5.6, "change_of_work_function_eV": {"rev-vdW-DF2": -1.4, "r²SCAN+rVV10": -1.37, "optB88-vdW": -1.39, "BEEF-vdW": -1.31}, "tilt_of_each_tail_degrees": [67], "thickness_Å": 7.0, "gauche_bonds_within_the_cell's_tails": 0, "each_molecule's_bonds_to_the_face_Å": ["S–Hf 2.61, S–Hf 2.86"], "packings_relaxed_with_the_potential": 224, "DFT's_other_packings_above_it_eV_per_molecule": [0.02, 0.21]}], "between_the_densities": {"molecules_per_nm²_with_the_lowest_energy_per_molecule": {"rev-vdW-DF2": 2.29, "r²SCAN+rVV10": 2.29, "optB88-vdW": 2.29, "BEEF-vdW": 2.29}, "one_density_is_within_0.05_eV_of_the_lowest_in_every_method": true, "energy_of_each_added_molecule_eV": {"from 2.29 to 4.58 per nm²": {"rev-vdW-DF2": -1.8, "r²SCAN+rVV10": -1.9, "optB88-vdW": -2.3, "BEEF-vdW": -0.8}}, "note": "An added molecule's energy is a small difference between two layers, which magnifies their errors several times."}, "structure_of_one_layer": {"molecules_per_nm²": 4.58, "cell_Å": [[6.265, 3.678, 0.0], [-5.605, 3.678, 0.0], [0.0, 0.0, 42.0]], "atoms_Å": ["O -3.95 3.17 1.00 held", "O 4.99 4.09 1.45 held", "O -1.22 4.18 1.55 held", "Hf -2.43 2.31 1.90 held", "O 2.56 4.31 1.95 held", "Hf 3.79 2.56 2.16 held", "Hf 0.65 3.77 2.45 held", "O 1.77 1.99 2.14 held", "Hf -5.03 3.99 2.42 held", "O 0.22 5.78 2.94 held", "O -0.57 2.21 3.15 held", "O -3.36 3.06 3.49 held", "O 3.72 2.88 4.13", "O 1.03 3.84 4.50", "O 0.24 0.27 4.73", "Hf -0.11 5.70 5.04", "O -1.38 4.10 5.26", "Hf -0.28 2.25 5.30", "Hf -3.34 3.50 5.49", "O -2.23 1.68 5.54", "Hf 2.76 3.79 5.74", "O 1.79 1.81 6.07", "O 1.62 5.60 6.27", "O 4.52 2.94 6.60", "O -0.26 2.61 7.35", "O -3.02 3.54 7.67", "O 2.42 3.67 7.84", "Hf 1.47 1.70 8.22", "O -5.35 3.77 8.66", "Hf 2.03 5.62 8.48", "Hf 4.50 3.21 8.56", "O 0.03 5.07 8.64", "Hf -1.27 3.50 8.92", "O -2.21 1.53 9.11", "O -2.36 5.38 9.28", "O 0.45 2.60 9.87", "S 1.90 5.22 11.03", "C 0.48 6.25 11.55", "C 0.37 6.35 13.06", "C -0.48 7.55 13.46", "C -0.60 7.73 14.97", "C -1.36 8.99 15.35", "C -1.50 9.16 16.86", "C -2.22 10.44 17.26", "C -2.38 10.58 18.77", "C -3.09 11.86 19.20", "C -3.25 12.00 20.71", "C -3.93 13.31 21.10", "O -3.88 13.60 22.50", "H 0.62 7.25 11.12", "H -0.45 5.82 11.13", "H 1.38 6.46 13.50", "H -0.04 5.41 13.48", "H -0.04 8.46 13.02", "H -1.49 7.48 13.01", "H -1.09 6.84 15.41", "H 0.42 7.75 15.41", "H -2.36 8.97 14.88", "H -0.84 9.87 14.92", "H -0.49 9.14 17.32", "H -2.03 8.29 17.28", "H -3.21 10.47 16.78", "H -1.67 11.32 16.87", "H -2.94 9.70 19.16", "H -1.39 10.53 19.26", "H -4.09 11.90 18.71", "H -2.54 12.73 18.81", "H -2.25 11.96 21.19", "H -3.81 11.14 21.12", "H -4.98 13.31 20.74", "H -3.43 14.15 20.61", "H -4.34 12.91 23.00", "S -1.74 3.66 11.80", "C -2.94 4.97 12.30", "C -3.09 5.11 13.82", "C -3.95 6.33 14.22", "C -4.09 6.50 15.74", "C -4.84 7.76 16.17", "C -4.99 7.92 17.69", "C -5.70 9.21 18.11", "C -5.86 9.36 19.63", "C -6.58 10.66 20.02", "C -6.83 10.79 21.53", "C -7.62 12.06 21.88", "O -8.15 12.04 23.20", "H -2.57 5.91 11.85", "H -3.90 4.76 11.81", "H -2.09 5.20 14.28", "H -3.54 4.19 14.24", "H -3.50 7.25 13.79", "H -4.95 6.26 13.76", "H -4.59 5.61 16.17", "H -3.08 6.51 16.20", "H -5.85 7.76 15.71", "H -4.33 8.65 15.76", "H -3.98 7.88 18.15", "H -5.53 7.05 18.10", "H -6.70 9.25 17.64", "H -5.15 10.08 17.71", "H -6.43 8.50 20.03", "H -4.87 9.32 20.12", "H -7.55 10.71 19.49", "H -6.00 11.53 19.66", "H -5.88 10.78 22.09", "H -7.40 9.92 21.89", "H -8.44 12.19 21.14", "H -6.98 12.95 21.82", "H -8.83 11.33 23.23", "H 0.96 3.26 10.42", "H -2.70 2.64 11.69"]}, "run_times": ["rev-vdW-DF2 relaxation of a molecule in VASP, with the learned potential PET-MAD-S choosing the steps, 4 runs (37 atoms): 345 to 493 s each on 32 vCPUs (AMD EPYC, Intel Xeon).", "single points of a molecule in VASP, in rev-vdW-DF2, optB88-vdW, BEEF-vdW (37 atoms): 361 s on 32 vCPUs (AMD EPYC).", "single points of a molecule in VASP, in r²SCAN+rVV10 (37 atoms): 386 s on 32 vCPUs (Intel Xeon).", "search over packings with the learned potential PET-MAD-S and D3, 6 runs (54 to 110 atoms): 282 to 1,791 s each on 32 vCPUs (AMD EPYC, Intel Xeon).", "rev-vdW-DF2 relaxation in VASP, with the learned potential PET-MAD-S choosing the steps, 6 runs (73 to 110 atoms): 466 to 7,971 s each on 32 vCPUs (AMD EPYC).", "rev-vdW-DF2 relaxation in VASP, with the learned potential PET-MAD-S choosing the steps, 3 runs (36 atoms): 847 to 1,187 s each on 16 vCPUs (AMD EPYC, Intel Xeon).", "single points in VASP, in rev-vdW-DF2, optB88-vdW, BEEF-vdW, 2 runs (73 to 110 atoms): 544 to 550 s each on 32 vCPUs (AMD EPYC).", "single points in VASP, in r²SCAN+rVV10, 3 runs (36 to 110 atoms): 738 to 1,063 s each on 32 vCPUs (AMD EPYC).", "single points in VASP, in rev-vdW-DF2, with spin, 2 runs (73 to 110 atoms): 440 to 659 s each on 32 vCPUs (AMD EPYC).", "single points in VASP, in rev-vdW-DF2, optB88-vdW, BEEF-vdW (36 atoms): 1,134 s on 16 vCPUs (AMD EPYC).", "search over packings with the learned potential PET-MAD-S and D3, 6 runs (45 to 73 atoms): 170 to 428 s each on 16 vCPUs (AMD EPYC)."]}